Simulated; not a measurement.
{"property": "how strain changes a point defect's energies", "host": "monoclinic HfO2", "formula": "HfO2", "defect": "Ba on a site of Hf paired with Sr on a site of Hf", "symbol": "Ba_Hf–Sr_Hf", "method": "Plane-wave PAW DFT, in a supercell of 144 sites with one k-point away from Γ, Gaussian smearing of 0.01 eV and no symmetry, at 0 K and without vibrations, dispersion or spin–orbit coupling. Each charge starts from its own lowest site, structure and spin, which a search of many sites, rebonded shapes and random moves had found in r²SCAN and HSE06, without strain and with an older build. HSE06 relaxed the atoms to 0.005 eV/Å without strain, and to 0.01 at each strain of the series. DD-r²SCAN and r²SCAN each moved the atoms again, without strain. Each method has its own lattice and elastic constants, and its cutoff's middle is 510 eV in HSE06, 570 eV in DD-r²SCAN and 570 eV in r²SCAN. DD-r²SCAN is a dielectric-dependent global hybrid on r²SCAN, whose 22.0% of exact exchange is the inverse of r²SCAN's optical permittivity. Each relaxed cell was searched for lower electronic states. A strained one starts from the unstrained structure and magnetic order, so another form may come lower under strain. Dipoles come from the stress less the perfect supercell's, averaged over the defect's own symmetry. Charged formation energies have Kumagai and Oba's correction, with r²SCAN's static permittivity and its slope in the strain. Their dipoles take the band edge's own slope, in place of the program's estimated offset.", "known_error": "Against measurements, and as a share of their mean size, HSE06 missed the volumes of 12 dopants in Si, Ge, GaAs and diamond by 20% on average, the pressure shifts of 16 levels in Si, Ge, GaAs and InP by 19%, and the traceless dipoles of 6 defects in Si and diamond by 26%, with every clear sign right. Most of those levels' shifts are largely the band's own. No other host was checked, and so no oxide or nitride.", "definitions": "Strain and stress are positive in tension. The conventional cell's a lies along x and its b in the plane of x and y, and tensors are listed as xx, yy, zz, yz, xz and xy. The elastic dipole is minus the formation energy's slope in the strain, with the atoms' chemical potentials fixed. The relaxation volume is that energy's slope in the pressure, where 1 Å³ is 6.24 meV/GPa. It's the crystal's change of volume at a fixed number of sites. An atom's listed neighbours are only its nearest, and may leave out bonds that are over about a tenth longer. A charged defect's values depend on where its electrons go, and have the Fermi level tied to the valence band's top unless they name the conduction band. Where a strain splits either edge, dipoles and slopes take its mean, while the series takes the highest valence state and the lowest conduction one. Under biaxial strain the crystal is a film on the named plane with a free face, and under uniaxial stress a bar along the named direction with free sides, both by linear elasticity. The values hold only for the printed form and its copies under the host's symmetry. Any form on an unlike site or along an unlike bond wasn't strained, though it can lie close in energy and have slopes of the other sign.", "notes": ["At the charge -4: In the search this pair lay above its separated parts at every Fermi level, so it isn't bound, and would last only while they can't move.", "By the search it can also take the charge 0, at which it wasn't strained."], "host_crystal": {"space_group": "P2_1/c", "a_b_c_Å": {"HSE06": [5.127, 5.174, 5.302], "DD-r²SCAN": [5.102, 5.164, 5.274], "r²SCAN": [5.113, 5.182, 5.295]}, "β_in_HSE06_degrees": 99.6, "volume_per_atom_Å3": {"HSE06": 11.56, "DD-r²SCAN": 11.42, "r²SCAN": 11.53}, "bulk_modulus_GPa": {"HSE06": 209, "DD-r²SCAN": 202, "r²SCAN": 195}, "elastic_constants_in_HSE06_GPa": {"C11": 358, "C12": 180, "C13": 107, "C15": 45, "C22": 421, "C23": 174, "C25": -9, "C33": 305, "C35": 2, "C44": 97, "C46": -11, "C55": 101, "C66": 141}, "band_gap_eV": {"HSE06": 5.72, "DD-r²SCAN": 6.59, "r²SCAN": 4.59}, "gap_under_pressure_meV_per_GPa": {"HSE06": 0.4, "DD-r²SCAN": 7.8, "r²SCAN": 5.4}, "dipole_to_add_per_unit_charge_for_the_conduction_band_in_HSE06_eV": [0.9, 1.7, -2.1, 0.0, -2.7, 0.0]}, "states": [{"charge": -2, "net_spin_μB": 0, "structure_in_HSE06": {"point_group_within_0.1_Å": "1", "in_words": "One Ba has 7 O at 2.33 to 2.72 Å and 1 Sr at 3.25 Å, and lies 0.39 Å from a site of Hf, which in the perfect crystal has 7 neighbours at a mean 2.15 Å. One Sr has 6 O at 2.27 to 2.49 Å and 1 Ba at 3.25 Å, and lies 0.17 Å from a site of Hf, which in the perfect crystal has 7 neighbours at a mean 2.15 Å. One O lies between the sites, with 1 O at 1.45 Å and 1 Hf at 2.09 Å. A site of O, which in the perfect crystal has 3 neighbours at a mean 2.08 Å, is empty, with 1 Ba at 1.70 Å, 1 Sr at 2.21 Å and 1 Hf at 2.37 Å from its middle. The host's other largest moves are O by 0.37 Å, O by 0.37 Å, O by 0.37 Å and Hf by 0.36 Å.", "nearest_atoms_Å": ["Ba -0.52 -1.50 0.63", "Sr -0.32 0.68 -1.78", "O 0.46 0.93 0.97", "O 0.82 2.33 1.05", "Hf 2.47 0.96 0.42", "O -1.14 2.13 -3.32", "O 1.73 1.58 -1.36", "O 0.83 -1.20 -2.42", "O 1.20 -2.90 1.34", "O -1.64 2.22 -0.50", "O -1.56 -3.26 -0.72", "O -2.27 -0.54 -0.86", "O -1.55 -0.61 -3.53", "O 0.02 -1.00 3.04", "O -2.48 -0.40 1.97", "O -1.98 -3.26 2.09"]}, "Bader_charges_and_volumes_in_HSE06": "Ba +1.55 e and 20.2 Å³; Sr +1.58 e and 14.5 Å³; O -0.72 e and 11.3 Å³; the perfect host's Hf +2.77 e and 9.8 Å³; the perfect host's O -1.39 e and 12.5 Å³", "elastic_dipole_eV": {"HSE06": [52.8, 36.9, 28.4, 1.3, 9.7, -6.4], "DD-r²SCAN": [54.9, 37.8, 31.5, 1.5, 10.1, -7.0], "r²SCAN": [52.7, 36.6, 30.2, 1.3, 9.9, -6.8]}, "relaxation_volume_Å3": {"HSE06": 28.8, "DD-r²SCAN": 31.1, "r²SCAN": 31.0}, "relaxation_volume_with_the_Fermi_level_at_the_conduction_band_Å3": {"HSE06": 28.7, "DD-r²SCAN": 28.6, "r²SCAN": 29.2}, "slopes_of_the_formation_energy": {"meV_per_%_of_biaxial_strain": {"(0 0 1)": {"HSE06": -602, "DD-r²SCAN": -597, "r²SCAN": -574}}, "meV_per_%_of_strain_under_uniaxial_stress": {"[1 0 0]": {"HSE06": -303, "DD-r²SCAN": -322, "r²SCAN": -305}}}}, {"charge": -4, "net_spin_μB": 0, "structure_in_HSE06": {"point_group_within_0.1_Å": "1", "in_words": "One Ba has 7 O at 2.38 to 2.75 Å and 1 Sr at 3.12 Å, and lies 0.34 Å from a site of Hf, which in the perfect crystal has 7 neighbours at a mean 2.15 Å. One Sr has 7 O at 2.31 to 2.57 Å, 1 Ba at 3.12 Å and 1 Hf at 3.35 Å, and lies on a site of Hf, which in the perfect crystal has 7 neighbours at a mean 2.15 Å. One O lies between the sites, with 1 Hf at 1.96 Å, 1 Ba at 2.44 Å, 1 Hf at 2.44 Å and 1 Sr at 2.51 Å. A site of O, which in the perfect crystal has 3 neighbours at a mean 2.08 Å, is empty, with 1 Ba at 1.72 Å, 1 Hf at 2.18 Å and 1 Sr at 2.18 Å from its middle. The host's other largest moves are O by 0.73 Å, O by 0.38 Å, O by 0.36 Å and O by 0.32 Å.", "nearest_atoms_Å": ["Ba -1.52 0.36 -0.55", "O 0.86 -0.14 -0.82", "Sr 0.68 0.25 1.65", "Hf 1.28 -2.03 -1.04", "O -0.50 -1.63 2.30", "O 1.45 1.77 3.22", "O -1.48 1.04 1.87", "O -0.60 2.45 -1.24", "O -2.60 -1.06 -2.17", "Hf 3.19 0.54 -0.54", "O 1.92 1.94 0.41", "O 1.90 -0.96 3.38", "O 2.55 -1.16 0.58", "O -3.08 -1.18 0.72", "O -2.98 1.70 -2.30", "O -3.58 1.82 0.54"]}, "Bader_charges_and_volumes_in_HSE06": "Ba +1.54 e and 19.8 Å³; Sr +1.57 e and 14.2 Å³; O -1.37 e and 11.9 Å³", "elastic_dipole_eV": {"HSE06": [42.6, 44.7, 13.5, 0.7, 2.0, 1.5], "DD-r²SCAN": [43.4, 43.9, 14.2, 0.9, 2.0, 1.5], "r²SCAN": [42.4, 42.9, 14.2, 0.7, 2.3, 1.4]}, "relaxation_volume_Å3": {"HSE06": 22.0, "DD-r²SCAN": 21.8, "r²SCAN": 22.4}, "relaxation_volume_with_the_Fermi_level_at_the_conduction_band_Å3": {"HSE06": 21.8, "DD-r²SCAN": 16.8, "r²SCAN": 18.9}, "slopes_of_the_formation_energy": {"meV_per_%_of_biaxial_strain": {"(0 0 1)": {"HSE06": -742, "DD-r²SCAN": -733, "r²SCAN": -711}}, "meV_per_%_of_strain_under_uniaxial_stress": {"[1 0 0]": {"HSE06": -228, "DD-r²SCAN": -237, "r²SCAN": -230}}}}], "levels": [{"transition": "(-2/-4)", "notes": ["These charges' lowest forms are different centres, on unlike sites, along unlike axes or with their parts exchanged. So this level and its shifts hold only if the defect can move from one to the other."], "above_the_valence_band_eV": {"HSE06": 2.25, "DD-r²SCAN": 2.55, "r²SCAN": 1.35}, "growth_of_its_distance_from_the_valence_band_meV_per_GPa": {"HSE06": -21, "DD-r²SCAN": -29, "r²SCAN": -27}, "growth_of_its_distance_from_the_conduction_band_meV_per_GPa": {"HSE06": 22, "DD-r²SCAN": 37, "r²SCAN": 32}}], "agreement_of_the_methods": "Each of the defect's volumes and slopes has 3 methods. Of the 10 that aren't close to zero, they agree on every sign, and their range is a median 5% of the largest size. They agree on the order of the charges' volumes.", "series_in_HSE06": {"hydrostatic_pressure": {"volume_change_%": [-1.5, 0.0, 1.5], "pressure_GPa": [3.05, 0.0, -3.16], "band_gap_eV": [5.732, 5.718, 5.723], "charge_-2": {"change_in_formation_energy_meV": [575, 0, -559], "mean_distance_from_Ba_to_its_4_nearest_O_Å": [2.437, 2.449, 2.461], "mean_distance_from_Sr_to_its_6_nearest_O_Å": [2.357, 2.368, 2.382]}, "charge_-4": {"change_in_formation_energy_meV": [399, 0, -422], "mean_distance_from_Ba_to_its_6_nearest_O_Å": [2.487, 2.489, 2.494], "mean_distance_from_Sr_to_its_7_nearest_O_Å": [2.414, 2.413, 2.413]}, "(-2/-4)_between_different_centres_above_the_valence_band_eV": [2.162, 2.25, 2.319]}, "biaxial_strain_on_(0 0 1)": {"strain_%": [-2.0, -1.0, 0.0, 1.0, 2.0], "stress_GPa": [-8.91, -4.41, 0.0, 4.24, 8.28], "volume_change_per_unit_strain": 1.08, "band_gap_eV": [5.882, 5.782, 5.718, 5.67, 5.63], "rise_of_the_valence_top_beyond_its_mean_slope_meV": [-37, -8, 0, -7, -28], "charge_-2": {"change_in_formation_energy_meV": [1180, 592, 0, -603, -1207], "mean_distance_from_Ba_to_its_4_nearest_O_Å": [2.449, 2.449, 2.449, 2.452, 2.458], "mean_distance_from_Sr_to_its_6_nearest_O_Å": [2.334, 2.35, 2.368, 2.386, 2.404]}, "charge_-4": {"change_in_formation_energy_meV": [1615, 769, 0, -723, -1412], "mean_distance_from_Ba_to_its_6_nearest_O_Å": [2.471, 2.48, 2.489, 2.499, 2.509], "mean_distance_from_Sr_to_its_7_nearest_O_Å": [2.396, 2.403, 2.413, 2.423, 2.435]}, "(-2/-4)_between_different_centres_above_the_valence_band_eV": [2.468, 2.338, 2.25, 2.19, 2.148]}, "uniaxial_stress_along_[1 0 0]": {"strain_%": [-1.0, 0.0, 1.0], "stress_GPa": [-2.48, 0.0, 2.59], "volume_change_per_unit_strain": 0.49, "band_gap_eV": [5.737, 5.718, 5.7], "charge_-2": {"change_in_formation_energy_meV": [294, 0, -314], "mean_distance_from_Ba_to_its_4_nearest_O_Å": [2.449, 2.449, 2.45], "mean_distance_from_Sr_to_its_6_nearest_O_Å": [2.362, 2.368, 2.375]}, "charge_-4": {"change_in_formation_energy_meV": [208, 0, -231], "mean_distance_from_Ba_to_its_6_nearest_O_Å": [2.49, 2.489, 2.489], "mean_distance_from_Sr_to_its_7_nearest_O_Å": [2.415, 2.413, 2.411]}, "(-2/-4)_between_different_centres_above_the_valence_band_eV": [2.207, 2.25, 2.291]}}, "run_times": ["HSE06 relaxation and search for lower states of the perfect supercell, in the DFT code (144 atoms): 42 s on one H200.", "HSE06 relaxation and search for lower states, in the DFT code, 2 runs (144 atoms): 44 to 65 s each on one H100.", "HSE06 relaxations and searches for lower states under strain of the perfect supercell, in the DFT code, 2 runs (144 atoms): 76 to 92 s each on one H200.", "HSE06 relaxations and searches for lower states under strain of the perfect supercell, in the DFT code (144 atoms): 138 s on one H100.", "HSE06 relaxations and searches for lower states under strain, in the DFT code, 2 runs (144 atoms): 283 to 324 s each on one H100.", "DD-r²SCAN relaxation and search for lower states of the perfect supercell, in the DFT code (144 atoms): 56 s on one H200.", "DD-r²SCAN relaxation and search for lower states, in the DFT code, 2 runs (144 atoms): 60 to 61 s each on one H100.", "r²SCAN relaxation and search for lower states of the perfect supercell, in the DFT code (144 atoms): 178 s on 16 vCPUs (AMD EPYC).", "r²SCAN relaxation and search for lower states, in the DFT code, 2 runs (144 atoms): 273 to 278 s each on 16 vCPUs (AMD EPYC 9755, Intel Xeon 6975P-C)."]}